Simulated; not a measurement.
{"material": "C2/m Gd₃BiO₃(100) on Imma SiB₃(110)", "family": "junctions of semiconductors and insulators", "design": {"substrate": "SiB3", "film": "Gd3BiO3", "fit": 1}, "method": "One abrupt interface between two stoichiometric slabs in vacuum, at 0 K, with the film strained to the substrate. Indices are on the axes of each space group's standard setting. Each crystal was relaxed beforehand in r²SCAN+rVV10 in VASP. The learned potential PET-MAD ranked its faces and endings, and with D3 chose the arrangement, and but for magnetic metals and some other magnets set the film's thinning and inner displacements and each slab's far face, which DFT holds as they are. r²SCAN+rVV10 in our DFT code (PAW, 480 eV, dipole correction) relaxed up to 6 Å on each side of the interface, and the same atoms of each slab alone, for up to three pairs of endings. The values are those of the pair with the highest work of separation less the cost of its two cuts, which is the potential's less what the bare slabs gain in DFT. Band edges are those of the unstrained bulk crystals in HSE06, plus any spin–orbit shift from r²SCAN in VASP, lined up by the atoms' potentials in each slab's middle, and followed to the interface along any field there.", "check_against_measurements": {"summary": "The valence offsets were compared with published measurements on 103 pairs, whatever face was measured, and the conduction offsets on 40, many of them derived from measured gaps. They were 0.91 and 0.93 eV off (root mean square). Half of the valence offsets were within 0.38 eV, but 19 missed by over 1 eV, and the worst by 3.9 eV. Sorted afterwards, those with a face that is said to be made neutral by a partly filled plane, or with a warning of a field, did no better than predicting no change, and those with a gap of over 6 eV were about 1.2 eV off. The work and the dipole are unchecked. About a fifth of the library was added after this comparison: most of its magnets, ordered alloys and semimetals, every crystal of over 24 atoms, and those with Pr, Nd or a noble gas.", "properties": {"valence offset": {"bar": "missed, with a mean error in a change of 0.92 eV, against a bar of 0.35 and 1.76 for predicting no change", "least_change_taken_as_resolved": "0.95 eV"}, "conduction offset": {"bar": "missed, with a mean error in a change of 0.70 eV, against a bar of 0.35 and 1.42 for predicting no change", "least_change_taken_as_resolved": "0.95 eV"}}}, "known_limit": "Where our DFT code holds a lanthanide's 4f shell in the core, it uses pslibrary's PAW files with an added f projector. That projector was set by agreement with VASP, so a repeat in VASP isn't wholly independent. Our DFT code often warns that a k-mesh, which is shifted off Γ, lacks the crystal's symmetry. For 107 bulk crystals with that warning, the HSE06 gaps were within 0.1 eV of VASP's. Its effect on the slabs is untested.", "warnings": ["Spin–orbit coupling may close or invert Gd₃BiO₃'s gap, which these edges don't allow for, so they may be out by a few tenths of an eV.", "The 4f electrons of Gd are held in the core, as for a trivalent atom, by pslibrary's PAW files with an added f projector that was set by agreement with VASP.", "Only those faces of SiB₃ that have small cells were tried, so it may have one of lower energy.", "Nothing tests how far the two crystals would react in time, or whether this interface could be grown. Other faces, endings or oxygen contents can give very different values."], "caution": "Some of these results are doubtful; see the notes after them.", "substrate": {"formula": "SiB3", "space_group": "Imma", "lattice_lengths_A": [8.352, 12.542, 6.2], "face": "(110)", "cells_in_the_ending": 1, "outer_planes_before_relaxing": "B, SiB₂ at 0.4 Å, B₂ at 1.1 Å, Si₂B₂ at 1.6 Å", "on_the_relaxed_bare_face": "each element's outermost atom lies at a depth of 0.0 Å for B and 0.7 Å for Si", "hse06_gap_eV": 2.19, "r2scan_rvv10_gap_without_spin_orbit_coupling_eV": 1.53, "spin_orbit_coupling_included": false, "bare_ionisation_energy_eV": 5.45, "bare_electron_affinity_eV": 3.26}, "film": {"formula": "Gd3BiO3", "space_group": "C2/m", "lattice_lengths_A": [13.196, 3.935, 11.794], "face": "(100)", "cells_in_the_ending": 1, "outer_planes_before_relaxing": "O, Gd₂Bi at 0.7 Å, GdO at 1.1 Å, O at 1.5 Å", "on_the_relaxed_bare_face": "each element's outermost atom lies at a depth of 0.0 Å for O, 0.4 Å for Bi and 0.7 Å for Gd", "note": "The lattice lengths are the unstrained crystal's, and the bare levels the strained film's.", "hse06_gap_eV": 0.62, "r2scan_rvv10_gap_without_spin_orbit_coupling_eV": 0.48, "spin_orbit_coupling_included": true, "bare_ionisation_energy_eV": 2.54, "bare_electron_affinity_eV": 1.92}, "fit": "2 cells of Gd₃BiO₃(100) on 2 of SiB₃(110), with [010] along [1-11], in 93.4 Å² and 336 atoms; the film is strained by +4.6% and −3.8% in the plane and −1.3% along its normal", "values": {"valence_offset_eV": 1.54, "conduction_offset_eV": -0.03, "work_of_separation_J_per_m2": 2.03, "shortest_distance_across_A": 1.45, "interface_dipole_eV": -1.37, "alignment": "between types I and II, as the two conduction edges are nearly level"}, "standard_errors": {}, "definitions": {"valence_offset_eV": "The film's valence edge less the substrate's.", "conduction_offset_eV": "The film's conduction edge less the substrate's.", "work_of_separation_J_per_m2": "The energy to part the interface into two relaxed slabs, with the film still strained.", "shortest_distance_across_A": "The shortest distance between an atom of the substrate and one of the film.", "interface_dipole_eV": "How far joining raises the film's levels against the substrate's, from where a common vacuum level puts them."}, "search": ["the learned potential PET-MAD, with D3's dispersion, relaxed 32 placings, and has a work of separation of 2.21 J/m² for this one", "SiB₃ ends, before relaxing and in one cell of its face, in B, SiB₂ at 0.4 Å, B₂ at 1.1 Å, Si₂B₂ at 1.6 Å", "Gd₃BiO₃ ends, before relaxing and in one cell of its face, in O, Gd₂Bi at 0.7 Å, GdO at 1.1 Å, O at 1.5 Å", "the potential has no spin, and was given Y in place of Gd"], "other_endings": [], "bonding": "shortest distance across 1.45 Å (O–B, the film's atom first); contacts within 1.17 times their covalent radii and 0.7 Å of both atoms' shortest: O–B 1.1 per nm² at 1.45 Å, O–Si 1.1 per nm² at 1.73 Å, Bi–B 3.2 per nm² at 2.44–2.59 Å, Gd–B 9.6 per nm² at 2.50–3.19 Å, Bi–Si 1.1 per nm² at 2.72 Å, Gd–Si 4.3 per nm² at 3.11–3.34 Å", "structure": {"cell_A": [[3.1, 7.534, 0.0], [-9.299, 7.534, 0.0], [0.0, 0.0, 60.48]], "symbols": "B B B Si B B Si B B Si B B Si B B B B B B Si B B Si B B Si B B Si B B B B B B Si B B Si B B Si B B Si B B B B B B Si B B Si B B Si B B Si B B B B B B Si B B Si B B Si B B Si B B B B B B Si B B Si B B Si B B Si B B B B B B Si B B Si B B Si B B Si B B B B B B Si B B Si B B Si B B Si B B B B B B Si B B Si B B Si B B Si B B B B B B Si B B Si B B Si B B Si B B B B B B Si B B Si B B Si B B Si B B B B B B Si B B Si B B Si B B Si B B B B B B Si B B Si B B Si B B Si B B B B B B Si B B Si B B Si B B Si B B B O Bi Gd Gd Gd O O O O Gd Gd Gd Bi O O Bi Gd Gd Gd O O O O Gd Gd Gd Bi O O Bi Gd Gd Gd O O O O Gd Gd Gd Bi O O Bi Gd Gd Gd O O O O Gd Gd Gd Bi O O Bi Gd Gd Gd O O O O Gd Gd Gd Bi O O Bi Gd Gd Gd O O O O Gd Gd Gd Bi O O Bi Gd Gd Gd O O O O Gd Gd Gd Bi O O Bi Gd Gd Gd O O O O Gd Gd Gd Bi O", "substrate_atoms": 224, "positions_from_the_learned_potential_A": [[-6.2, 9.46, 7.26], [-5.36, 8.09, 7.49], [-6.98, 8.06, 7.49], [0.01, 3.08, 7.82], [-4.73, 9.58, 8.09], [-7.66, 9.53, 8.12], [-6.58, 12.47, 8.7], [-6.18, 10.51, 8.63], [0.04, 7.03, 8.61], [0.41, 5.08, 8.79], [-4.71, 8.0, 9.07], [-7.59, 7.96, 9.1], [-6.15, 14.57, 9.55], [-5.2, 9.56, 9.82], [-7.15, 9.53, 9.85], [-6.15, 8.05, 10.13], [0.04, 4.18, 10.6], [-0.95, 2.71, 10.91], [0.98, 2.67, 10.94], [-6.19, 12.68, 11.12], [-1.38, 4.28, 11.62], [1.42, 4.22, 11.68], [0.41, 7.19, 11.97], [0.02, 5.19, 12.13], [-0.01, 1.8, 12.15], [2.72, 7.33, 12.25], [-4.52, 10.31, 12.62], [-7.91, 10.25, 12.65], [-6.22, 9.41, 13.21], [-0.96, 4.32, 13.34], [0.96, 4.29, 13.36], [-0.02, 2.83, 13.69], [-6.22, 14.01, 14.06], [-5.24, 12.55, 14.38], [-7.16, 12.52, 14.4], [-0.02, 7.42, 14.54], [-1.71, 6.59, 15.09], [1.68, 6.53, 15.13], [-0.39, 1.96, 15.48], [3.08, 7.5, 15.6], [-6.18, 11.65, 15.62], [-5.81, 9.66, 15.74], [-1.68, 5.09, 16.09], [1.71, 5.03, 16.13], [0.02, 4.2, 16.69], [-2.14, 6.64, 16.82], [2.14, 6.6, 16.84], [-6.18, 12.68, 17.17], [-6.18, 8.79, 17.53], [-0.96, 7.33, 17.86], [0.96, 7.3, 17.88], [0.02, 2.2, 18.01], [-7.59, 8.9, 18.57], [-4.78, 8.85, 18.6], [-5.81, 11.81, 18.96], [-6.18, 9.81, 19.07], [-0.02, 6.43, 19.1], [-0.39, 4.44, 19.21], [-1.42, 7.4, 19.57], [1.39, 7.35, 19.6], [-6.22, 14.04, 20.16], [-7.16, 8.95, 20.29], [-5.24, 8.92, 20.32], [-0.02, 7.46, 20.64], [-0.02, 3.57, 21.01], [-8.34, 9.64, 21.33], [-4.06, 9.61, 21.36], [-6.22, 12.05, 21.49], [1.39, 3.68, 22.04], [-1.42, 3.63, 22.08], [-0.39, 6.59, 22.44], [-0.02, 4.6, 22.55], [0.02, 1.21, 22.58], [-2.71, 6.76, 22.69], [-7.88, 9.72, 23.04], [-4.49, 9.66, 23.08], [-6.18, 8.82, 23.64], [0.96, 3.73, 23.77], [-0.96, 3.7, 23.79], [0.02, 2.24, 24.12], [-6.18, 13.42, 24.48], [-7.16, 11.96, 24.81], [-5.24, 11.93, 24.83], [0.02, 6.83, 24.96], [1.71, 6.0, 25.52], [-1.69, 5.94, 25.55], [0.4, 1.37, 25.92], [-6.18, 14.44, 26.03], [-6.22, 11.06, 26.03], [-6.57, 9.06, 26.19], [1.68, 4.5, 26.48], [-1.72, 4.44, 26.54], [-0.01, 3.62, 27.08], [2.14, 6.03, 27.25], [-2.14, 6.01, 27.26], [-6.24, 12.04, 27.56], [-6.21, 8.2, 28.02], [0.98, 6.72, 28.32], [-0.97, 6.73, 28.28], [-0.07, 1.62, 28.51], [-4.83, 8.27, 29.15], [-7.69, 8.23, 29.01], [-6.67, 11.17, 29.35], [-6.29, 9.18, 29.53], [-0.04, 5.82, 29.5], [0.28, 3.75, 29.53], [1.4, 6.75, 30.1], [-1.46, 6.75, 29.94], [-6.2, 13.18, 30.44], [-5.51, 8.21, 30.83], [-7.21, 8.17, 30.68], [-0.07, 6.69, 31.0], [0.0, 9.46, 7.26], [0.84, 8.09, 7.49], [-0.78, 8.06, 7.49], [-3.09, 10.61, 7.82], [-1.63, 2.04, 8.09], [-1.46, 9.53, 8.12], [-3.48, 4.94, 8.7], [-3.08, 2.97, 8.63], [-6.16, 7.03, 8.61], [-5.79, 5.08, 8.79], [1.49, 8.0, 9.07], [-1.39, 7.96, 9.1], [-3.05, 7.03, 9.55], [-2.1, 2.02, 9.82], [-0.95, 9.53, 9.85], [0.05, 8.05, 10.13], [-3.06, 11.72, 10.6], [-4.05, 10.24, 10.91], [-2.12, 10.2, 10.94], [-3.09, 5.14, 11.12], [-4.48, 11.81, 11.62], [-4.78, 4.22, 11.68], [-5.79, 7.19, 11.97], [-6.18, 5.19, 12.13], [-3.11, 9.33, 12.15], [-3.48, 7.33, 12.25], [-1.42, 2.77, 12.62], [-1.71, 10.25, 12.65], [-0.02, 9.41, 13.21], [-4.06, 11.86, 13.34], [-5.24, 4.29, 13.36], [-3.12, 10.37, 13.69], [-3.12, 6.47, 14.06], [-2.14, 5.02, 14.38], [-4.06, 4.98, 14.4], [-6.22, 7.42, 14.54], [-7.91, 6.59, 15.09], [-4.52, 6.53, 15.13], [-3.49, 9.49, 15.48], [-3.12, 7.5, 15.6], [-3.08, 4.12, 15.62], [0.39, 9.66, 15.74], [-4.78, 12.62, 16.09], [-4.49, 5.03, 16.13], [-3.08, 11.73, 16.69], [-5.24, 14.17, 16.82], [-4.06, 6.6, 16.84], [-3.08, 5.15, 17.17], [0.02, 8.79, 17.53], [-7.16, 7.33, 17.86], [-5.24, 7.3, 17.88], [-3.08, 9.74, 18.01], [-1.39, 8.9, 18.57], [1.42, 8.85, 18.6], [-2.71, 4.27, 18.96], [0.02, 9.81, 19.07], [-6.22, 6.43, 19.1], [-3.49, 11.98, 19.21], [-7.62, 7.4, 19.57], [-4.81, 7.35, 19.6], [-3.12, 6.51, 20.16], [-0.96, 8.95, 20.29], [0.96, 8.92, 20.32], [-6.22, 7.46, 20.64], [-3.12, 11.1, 21.01], [-2.14, 9.64, 21.33], [-0.96, 2.08, 21.36], [-3.12, 4.52, 21.49], [-1.71, 11.22, 22.04], [-4.52, 11.16, 22.08], [-6.59, 6.59, 22.44], [-3.12, 12.13, 22.55], [-3.08, 8.75, 22.58], [-5.81, 14.29, 22.69], [-1.68, 9.72, 23.04], [-1.39, 2.13, 23.08], [0.02, 8.82, 23.64], [-2.14, 11.27, 23.77], [-4.06, 11.23, 23.79], [-3.08, 9.78, 24.12], [-3.08, 5.88, 24.48], [-4.06, 4.43, 24.81], [-2.14, 4.39, 24.83], [-6.18, 6.83, 24.96], [-4.49, 6.0, 25.52], [-4.78, 13.47, 25.55], [-2.71, 8.91, 25.93], [-3.09, 6.91, 26.03], [-3.12, 3.53, 26.04], [-0.39, 9.07, 26.19], [-4.52, 4.5, 26.5], [-4.82, 11.96, 26.55], [-3.11, 11.11, 27.1], [-4.06, 6.04, 27.27], [-5.24, 13.52, 27.25], [-3.13, 4.52, 27.56], [-0.01, 8.21, 28.01], [-5.23, 6.72, 28.37], [-7.16, 6.7, 28.26], [-3.16, 9.18, 28.6], [1.39, 8.26, 29.08], [-1.45, 8.27, 29.05], [-3.49, 3.68, 29.35], [0.0, 9.21, 29.54], [-6.25, 5.76, 29.5], [-2.75, 11.29, 29.58], [-4.82, 6.69, 30.16], [-7.72, 6.68, 29.9], [-3.0, 5.68, 30.49], [0.86, 8.27, 30.8], [-0.89, 8.26, 30.76], [-6.39, 6.67, 30.98], [-7.36, 11.57, 53.22], [-4.91, 4.33, 52.97], [-6.9, 7.01, 52.58], [-1.79, 5.37, 52.53], [2.17, 6.14, 52.46], [-1.57, 3.08, 52.27], [-5.14, 12.9, 51.94], [-4.73, 10.6, 50.49], [-2.07, 5.43, 50.34], [-4.28, 6.09, 50.13], [-1.82, 3.14, 49.89], [-4.62, 12.75, 49.73], [-0.32, 0.4, 49.78], [-2.33, 11.88, 49.16], [-1.89, 3.18, 47.69], [-5.46, 10.91, 47.03], [1.92, 6.14, 47.05], [-5.42, 4.41, 46.93], [-1.52, 5.19, 46.69], [-2.14, 9.69, 46.61], [2.04, 8.27, 46.26], [-6.82, 13.48, 44.87], [-2.65, 12.07, 44.51], [-4.82, 12.79, 44.43], [-2.47, 9.81, 44.2], [1.05, 4.31, 44.08], [-2.43, 3.3, 44.09], [-7.55, 7.27, 43.44], [-2.47, 9.84, 41.97], [1.71, 6.27, 41.31], [-1.76, 5.26, 41.33], [-7.55, 7.3, 41.21], [-5.2, 4.32, 40.97], [-4.27, 12.58, 40.89], [-3.19, 3.63, 40.54], [0.35, 8.84, 39.15], [-7.88, 7.42, 38.8], [-0.75, 0.62, 38.71], [-4.6, 12.7, 38.48], [-2.63, 3.43, 38.36], [-4.56, 6.2, 38.37], [1.17, 6.4, 37.72], [-5.31, 12.98, 36.36], [-0.26, 9.03, 35.57], [-1.98, 11.59, 35.49], [1.63, 6.29, 35.57], [-7.28, 7.19, 35.39], [1.5, 4.05, 35.12], [-5.32, 6.29, 34.99], [-4.77, 3.93, 33.29], [1.14, 6.46, 33.47], [-2.82, 3.09, 32.36], [0.91, 4.49, 32.44], [-3.28, 9.96, 32.67], [-4.77, 12.86, 32.7], [-2.65, 5.4, 32.18], [-8.91, 7.8, 53.22], [-3.36, 8.1, 52.97], [-5.35, 10.77, 52.58], [-0.24, 9.14, 52.53], [0.62, 2.37, 52.46], [-0.02, 6.85, 52.27], [-6.69, 9.13, 51.94], [-6.28, 6.83, 50.49], [-0.52, 9.19, 50.34], [-2.73, 9.85, 50.13], [-0.27, 6.9, 49.89], [-6.17, 8.99, 49.73], [1.23, 4.16, 49.78], [-3.88, 8.12, 49.16], [-0.34, 6.94, 47.69], [-7.01, 7.15, 47.03], [0.37, 2.37, 47.05], [-3.87, 8.18, 46.93], [0.03, 8.96, 46.69], [-3.69, 5.92, 46.61], [0.49, 4.51, 46.26], [-8.37, 9.71, 44.87], [-4.2, 8.3, 44.51], [-6.37, 9.03, 44.43], [-4.02, 6.04, 44.2], [-0.5, 0.54, 44.08], [-0.88, 7.07, 44.09], [-6.0, 11.04, 43.44], [-4.02, 6.07, 41.97], [0.16, 2.5, 41.31], [-0.21, 9.03, 41.33], [-6.0, 11.07, 41.21], [-3.65, 8.08, 40.97], [-5.82, 8.81, 40.89], [-1.64, 7.4, 40.54], [-1.2, 5.07, 39.15], [-6.33, 11.19, 38.8], [0.8, 4.38, 38.71], [-6.15, 8.93, 38.48], [-1.08, 7.2, 38.36], [-3.01, 9.96, 38.37], [-0.38, 2.63, 37.72], [-6.09, 8.93, 36.27], [-1.93, 5.36, 35.69], [-3.83, 8.05, 35.67], [-0.32, 2.74, 35.4], [-5.7, 10.98, 35.43], [-0.01, 0.51, 35.04], [-3.72, 10.26, 34.87], [-3.34, 7.87, 33.53], [-0.63, 2.84, 33.13], [-1.21, 7.11, 33.2], [-0.47, 0.49, 32.71], [-4.65, 6.18, 32.91], [-6.63, 9.26, 32.75], [-1.45, 8.98, 31.9]], "relaxed_positions_A": [[-6.2, 9.46, 7.26], [-5.36, 8.09, 7.49], [-6.98, 8.06, 7.49], [0.01, 3.08, 7.82], [-4.73, 9.58, 8.09], [-7.66, 9.53, 8.12], [-6.58, 12.47, 8.7], [-6.18, 10.51, 8.63], [0.04, 7.03, 8.61], [0.41, 5.08, 8.79], [-4.71, 8.0, 9.07], [-7.59, 7.96, 9.1], [-6.15, 14.57, 9.55], [-5.2, 9.56, 9.82], [-7.15, 9.53, 9.85], [-6.15, 8.05, 10.13], [0.04, 4.18, 10.6], [-0.95, 2.71, 10.91], [0.98, 2.67, 10.94], [-6.19, 12.68, 11.12], [-1.38, 4.28, 11.62], [1.42, 4.22, 11.68], [0.41, 7.19, 11.97], [0.02, 5.19, 12.13], [-0.01, 1.8, 12.15], [2.72, 7.33, 12.25], [-4.52, 10.31, 12.62], [-7.91, 10.25, 12.65], [-6.22, 9.41, 13.21], [-0.96, 4.32, 13.34], [0.96, 4.29, 13.36], [-0.02, 2.83, 13.69], [-6.22, 14.01, 14.06], [-5.24, 12.55, 14.38], [-7.16, 12.52, 14.4], [-0.02, 7.42, 14.54], [-1.71, 6.59, 15.09], [1.68, 6.53, 15.13], [-0.39, 1.96, 15.48], [3.08, 7.5, 15.6], [-6.18, 11.65, 15.62], [-5.81, 9.66, 15.74], [-1.68, 5.09, 16.09], [1.71, 5.03, 16.13], [0.02, 4.2, 16.69], [-2.14, 6.64, 16.82], [2.14, 6.6, 16.84], [-6.18, 12.68, 17.17], [-6.18, 8.79, 17.53], [-0.96, 7.33, 17.86], [0.96, 7.3, 17.88], [0.02, 2.2, 18.01], [-7.59, 8.9, 18.57], [-4.78, 8.85, 18.6], [-5.81, 11.81, 18.96], [-6.18, 9.81, 19.07], [-0.02, 6.43, 19.1], [-0.39, 4.44, 19.21], [-1.42, 7.4, 19.57], [1.39, 7.35, 19.6], [-6.22, 14.04, 20.16], [-7.16, 8.95, 20.29], [-5.24, 8.92, 20.32], [-0.02, 7.46, 20.64], [-0.02, 3.57, 21.01], [-8.34, 9.64, 21.33], [-4.06, 9.61, 21.36], [-6.22, 12.05, 21.49], [1.39, 3.68, 22.04], [-1.42, 3.63, 22.08], [-0.39, 6.59, 22.44], [-0.02, 4.6, 22.55], [0.02, 1.21, 22.58], [-2.71, 6.76, 22.69], [-7.88, 9.72, 23.04], [-4.49, 9.66, 23.08], [-6.18, 8.82, 23.64], [0.96, 3.73, 23.77], [-0.96, 3.7, 23.79], [0.02, 2.24, 24.12], [-6.18, 13.42, 24.48], [-7.16, 11.96, 24.81], [-5.24, 11.93, 24.83], [0.02, 6.83, 24.96], [1.71, 6.0, 25.52], [-1.69, 5.94, 25.56], [0.38, 1.38, 25.94], [-6.18, 14.45, 26.03], [-6.22, 11.06, 26.04], [-6.58, 9.07, 26.2], [1.68, 4.5, 26.49], [-1.71, 4.44, 26.55], [-0.01, 3.62, 27.11], [2.14, 6.03, 27.26], [-2.14, 6.01, 27.26], [-6.24, 12.04, 27.57], [-6.2, 8.19, 28.02], [0.99, 6.72, 28.35], [-0.98, 6.73, 28.3], [-0.07, 1.66, 28.56], [-4.82, 8.27, 29.17], [-7.69, 8.24, 29.02], [-6.65, 11.18, 29.37], [-6.28, 9.19, 29.53], [-0.03, 5.81, 29.52], [0.29, 3.76, 29.57], [1.39, 6.76, 30.12], [-1.46, 6.75, 29.97], [-6.21, 13.18, 30.48], [-5.51, 8.21, 30.84], [-7.18, 8.18, 30.69], [-0.09, 6.67, 31.05], [0.0, 9.46, 7.26], [0.84, 8.09, 7.49], [-0.78, 8.06, 7.49], [-3.09, 10.61, 7.82], [-1.63, 2.04, 8.09], [-1.46, 9.53, 8.12], [-3.48, 4.94, 8.7], [-3.08, 2.97, 8.63], [-6.16, 7.03, 8.61], [-5.79, 5.08, 8.79], [1.49, 8.0, 9.07], [-1.39, 7.96, 9.1], [-3.05, 7.03, 9.55], [-2.1, 2.02, 9.82], [-0.95, 9.53, 9.85], [0.05, 8.05, 10.13], [-3.06, 11.72, 10.6], [-4.05, 10.24, 10.91], [-2.12, 10.2, 10.94], [-3.09, 5.14, 11.12], [-4.48, 11.81, 11.62], [-4.78, 4.22, 11.68], [-5.79, 7.19, 11.97], [-6.18, 5.19, 12.13], [-3.11, 9.33, 12.15], [-3.48, 7.33, 12.25], [-1.42, 2.77, 12.62], [-1.71, 10.25, 12.65], [-0.02, 9.41, 13.21], [-4.06, 11.86, 13.34], [-5.24, 4.29, 13.36], [-3.12, 10.37, 13.69], [-3.12, 6.47, 14.06], [-2.14, 5.02, 14.38], [-4.06, 4.98, 14.4], [-6.22, 7.42, 14.54], [-7.91, 6.59, 15.09], [-4.52, 6.53, 15.13], [-3.49, 9.49, 15.48], [-3.12, 7.5, 15.6], [-3.08, 4.12, 15.62], [0.39, 9.66, 15.74], [-4.78, 12.62, 16.09], [-4.49, 5.03, 16.13], [-3.08, 11.73, 16.69], [-5.24, 14.17, 16.82], [-4.06, 6.6, 16.84], [-3.08, 5.15, 17.17], [0.02, 8.79, 17.53], [-7.16, 7.33, 17.86], [-5.24, 7.3, 17.88], [-3.08, 9.74, 18.01], [-1.39, 8.9, 18.57], [1.42, 8.85, 18.6], [-2.71, 4.27, 18.96], [0.02, 9.81, 19.07], [-6.22, 6.43, 19.1], [-3.49, 11.98, 19.21], [-7.62, 7.4, 19.57], [-4.81, 7.35, 19.6], [-3.12, 6.51, 20.16], [-0.96, 8.95, 20.29], [0.96, 8.92, 20.32], [-6.22, 7.46, 20.64], [-3.12, 11.1, 21.01], [-2.14, 9.64, 21.33], [-0.96, 2.08, 21.36], [-3.12, 4.52, 21.49], [-1.71, 11.22, 22.04], [-4.52, 11.16, 22.08], [-6.59, 6.59, 22.44], [-3.12, 12.13, 22.55], [-3.08, 8.75, 22.58], [-5.81, 14.29, 22.69], [-1.68, 9.72, 23.04], [-1.39, 2.13, 23.08], [0.02, 8.82, 23.64], [-2.14, 11.27, 23.77], [-4.06, 11.23, 23.79], [-3.08, 9.78, 24.12], [-3.08, 5.88, 24.48], [-4.06, 4.43, 24.81], [-2.14, 4.39, 24.83], [-6.18, 6.83, 24.96], [-4.49, 6.0, 25.52], [-4.78, 13.47, 25.56], [-2.72, 8.91, 25.93], [-3.09, 6.92, 26.04], [-3.12, 3.53, 26.04], [-0.39, 9.07, 26.2], [-4.53, 4.49, 26.51], [-4.81, 11.96, 26.56], [-3.11, 11.11, 27.12], [-4.06, 6.03, 27.27], [-5.24, 13.52, 27.25], [-3.13, 4.52, 27.57], [-0.0, 8.2, 28.02], [-5.23, 6.71, 28.38], [-7.17, 6.7, 28.28], [-3.15, 9.2, 28.64], [1.39, 8.27, 29.11], [-1.44, 8.26, 29.08], [-3.5, 3.67, 29.38], [0.0, 9.21, 29.57], [-6.26, 5.75, 29.51], [-2.76, 11.29, 29.65], [-4.82, 6.69, 30.17], [-7.74, 6.69, 29.92], [-3.01, 5.68, 30.52], [0.85, 8.28, 30.85], [-0.9, 8.27, 30.78], [-6.4, 6.66, 31.0], [-7.41, 11.61, 53.36], [-4.96, 4.37, 53.11], [-6.95, 7.05, 52.72], [-1.83, 5.42, 52.67], [2.12, 6.18, 52.6], [-1.62, 3.13, 52.4], [-5.19, 12.94, 52.07], [-4.78, 10.64, 50.63], [-2.11, 5.47, 50.48], [-4.33, 6.13, 50.26], [-1.86, 3.18, 50.03], [-4.67, 12.8, 49.86], [-0.37, 0.44, 49.91], [-2.37, 11.93, 49.3], [-1.94, 3.22, 47.82], [-5.5, 10.96, 47.17], [1.87, 6.18, 47.19], [-5.47, 4.46, 47.07], [-1.57, 5.24, 46.82], [-2.19, 9.73, 46.74], [1.99, 8.32, 46.4], [-6.87, 13.52, 45.01], [-2.69, 12.11, 44.65], [-4.86, 12.84, 44.57], [-2.52, 9.85, 44.33], [1.0, 4.35, 44.21], [-2.48, 3.35, 44.23], [-7.6, 7.32, 43.58], [-2.52, 9.88, 42.11], [1.67, 6.32, 41.45], [-1.81, 5.31, 41.47], [-7.6, 7.35, 41.35], [-5.25, 4.36, 41.11], [-4.32, 12.62, 41.02], [-3.24, 3.68, 40.68], [0.3, 8.88, 39.29], [-7.92, 7.47, 38.93], [-0.79, 0.66, 38.85], [-4.64, 12.75, 38.61], [-2.68, 3.48, 38.5], [-4.6, 6.24, 38.51], [1.12, 6.44, 37.86], [-5.36, 13.03, 36.46], [-0.25, 9.06, 35.65], [-1.96, 11.62, 35.59], [1.61, 6.35, 35.67], [-7.28, 7.23, 35.52], [1.48, 4.08, 35.09], [-5.31, 6.34, 35.07], [-4.76, 3.96, 33.36], [1.17, 6.52, 33.54], [-2.81, 3.11, 32.41], [0.86, 4.54, 32.52], [-3.27, 10.0, 32.7], [-4.74, 12.94, 32.75], [-2.67, 5.42, 32.19], [-8.96, 7.85, 53.36], [-3.41, 8.14, 53.11], [-5.4, 10.82, 52.72], [-0.28, 9.18, 52.67], [0.57, 2.42, 52.6], [-0.07, 6.89, 52.4], [-6.74, 9.17, 52.07], [-6.33, 6.88, 50.63], [-0.56, 9.24, 50.48], [-2.78, 9.9, 50.26], [-0.31, 6.95, 50.03], [-6.22, 9.03, 49.86], [1.18, 4.21, 49.91], [-3.92, 8.16, 49.3], [-0.39, 6.99, 47.82], [-7.05, 7.19, 47.17], [0.32, 2.42, 47.19], [-3.92, 8.22, 47.07], [-0.02, 9.0, 46.82], [-3.74, 5.96, 46.74], [0.44, 4.55, 46.4], [-8.42, 9.76, 45.01], [-4.24, 8.34, 44.65], [-6.41, 9.07, 44.57], [-4.06, 6.09, 44.33], [-0.55, 0.59, 44.21], [-0.93, 7.12, 44.23], [-6.05, 11.09, 43.58], [-4.07, 6.11, 42.11], [0.12, 2.55, 41.45], [-0.26, 9.08, 41.47], [-6.05, 11.12, 41.35], [-3.7, 8.13, 41.11], [-5.87, 8.86, 41.02], [-1.69, 7.44, 40.68], [-1.25, 5.11, 39.29], [-6.37, 11.24, 38.93], [0.76, 4.43, 38.85], [-6.19, 8.98, 38.61], [-1.13, 7.25, 38.5], [-3.06, 10.01, 38.51], [-0.43, 2.68, 37.86], [-6.1, 8.98, 36.38], [-1.93, 5.43, 35.81], [-3.8, 8.09, 35.76], [-0.36, 2.79, 35.49], [-5.72, 11.02, 35.53], [-0.01, 0.56, 35.12], [-3.72, 10.3, 34.94], [-3.34, 7.92, 33.6], [-0.63, 2.87, 33.18], [-1.16, 7.14, 33.26], [-0.47, 0.54, 32.76], [-4.63, 6.23, 32.97], [-6.59, 9.3, 32.77], [-1.47, 8.99, 31.9]], "largest_force_eV_per_A": 0.021}, "notes_on_the_results": {"warnings": ["Alone, the slab of SiB₃ has states deep in its gap, as a face that isn't fully reconstructed does. Its bare levels, the dipole and the work may therefore be far from a real surface's, and so may the line-up where the crystals hardly bond.", "The slab of Gd₃BiO₃ carries a field, by which its levels are put 0.22 eV higher at the interface than in its middle. The values are less sure for that.", "Alone, the slab of Gd₃BiO₃ has states deep in its gap, as a face that isn't fully reconstructed does. Its bare levels, the dipole and the work may therefore be far from a real surface's, and so may the line-up where the crystals hardly bond."]}, "run_times": ["structure search with the learned potential PET-MAD and D3 (336 atoms): 1,356 s on 16 vCPUs (AMD EPYC).", "r²SCAN+rVV10 potentials and edges of a bulk crystal in our DFT code (32 atoms): 14 s on 16 vCPUs (AMD EPYC).", "HSE06 band edges of a bulk crystal in our DFT code (32 atoms): 16 s on 16 vCPUs (Intel Xeon).", "r²SCAN+rVV10 potentials and edges of a bulk crystal in our DFT code (14 atoms): 13 s on 16 vCPUs (Intel Xeon).", "HSE06 band edges of a bulk crystal in our DFT code (14 atoms): 165 s on 16 vCPUs (Intel Xeon).", "r²SCAN+rVV10 relaxation of a slab in our DFT code, 3 runs (112 to 336 atoms): 653 to 5,768 s each on 16 vCPUs (AMD EPYC).", "r²SCAN+rVV10 single point of a slab in our DFT code (336 atoms): 2,994 s on 60 vCPUs (Intel Xeon).", "r²SCAN+rVV10 relaxation of a slab in our DFT code (224 atoms): 172 s on 16 vCPUs (AMD EPYC).", "r²SCAN+rVV10 single point of a slab in our DFT code (224 atoms): 120 s on 16 vCPUs (AMD EPYC).", "r²SCAN+rVV10 single point of a slab in our DFT code (112 atoms): 1,110 s on 16 vCPUs (Intel Xeon)."]}